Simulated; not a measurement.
{"property": "segregation of a dopant, solute or vacancy to a planar fault", "host": "NiAl", "host_structure": "B2", "fault": "antiphase boundary on (1 1 2), with a shift of 1/2[1 1 -1]", "guest": "Cr on a site of Al", "series": ["Guests on sites of Al at the antiphase boundary on (1 1 2), with a shift of 1/2[1 1 -1] in B2 NiAl"], "definition": "A segregation energy is that of the cell with the guest at a site, less that with it at the reference, 12.3 Å from the fault's middle. A negative one means that the fault binds the guest.", "method": "r²SCAN, with plane waves and PAW, in a fixed periodic cell of 168 sites, in which the faults lie 25 Å apart and the guest 8.1 Å from its images. The learned potential PET-MAD, which knows no charge, relaxed 15 starts, with the guest or its neighbours pushed off each site. r²SCAN relaxed every atom, from each ideal site, keeping each start's symmetry. The plane waves faded out smoothly about a cutoff of 480 eV, with Gaussian smearing of 0.2 eV, and energies are taken to zero width. It was relaxed on 3×3×1 k-points, and its energy is on 9×7×2. The DFT code's search for lower electronic states ran on each final structure, on the coarser mesh, and included magnetic ones. PBEsol and RPBE repeated the main sites as single points on r²SCAN's structures, at 390 and 390 eV. The structures were scaled by 0.999 for PBEsol and 1.018 for RPBE, which brings the pure host to that functional's own volume. There is no spin–orbit coupling, and no vibration or temperature. Neighbours are listed out to 3.03 Å, or to 1.22 times the nearest one's distance if that is more.", "known_errors": "These segregation energies haven't been checked against measurements. Wider or longer cells, or denser k-meshes, moved the energies of ten substitutional solutes in nonmagnetic elemental metals by 0.005 eV (5%) on average, and at most by 0.02. Larger cells weren't tried in compounds. A search with three times the starts and no symmetry changed one of 13 cases drawn at random, none of them an interstitial, by over 0.01 eV. That was Ni in TiN, by 0.06, which can leave its site in several directions. A metal's expansion is an estimate, corrected by the finer mesh's stress and a guessed stiffness, and can differ by 0.05 Å from its relaxed structure's.", "doubts": ["Some of these results are doubtful; see the notes after them."], "segregation_energy_on_the_site_nearest_the_fault's_middle_eV": {"r2SCAN": -0.307, "PBEsol": -0.276, "RPBE": -0.261}, "agreement": "The methods agree on the sign. They span 0.046, or 16% of their mean size.", "sites": [{"height_ang": -0.64, "segregation_energy_eV": {"r2SCAN": -0.307, "PBEsol": -0.276, "RPBE": -0.261}, "r2SCAN": {"without_the_guest": {"neighbours_ang": "2 Ni at 2.422, 1 Ni at 2.462, 1 Ni at 2.471, 1 Ni at 2.496, 1 Al at 2.655, 2 Al at 2.712, 2 Ni at 2.738, 1 Al at 2.740, 2 Al at 3.000", "bader_charge_e": 1.58}, "neighbours_ang": "2 Ni at 2.499, 1 Ni at 2.513, 1 Ni at 2.558, 1 Al at 2.571, 1 Ni at 2.571, 2 Al at 2.631, 2 Ni at 2.784, 1 Al at 2.797, 2 Al at 2.946, 1 Ni at 3.001", "move_off_the_site_ang": 0.11, "bader_charge_e": 0.42, "moment_muB": 3.11, "segregation_on_the_coarser_mesh_eV": -0.32}}, {"height_ang": -1.78, "segregation_energy_eV": {"r2SCAN": -0.126, "PBEsol": -0.118, "RPBE": -0.112}, "r2SCAN": {"without_the_guest": {"neighbours_ang": "1 Ni at 2.448, 3 Ni at 2.457, 2 Ni at 2.483, 1 Ni at 2.513, 1 Al at 2.655, 2 Al at 2.797, 1 Al at 2.883, 1 Ni at 2.982, 2 Al at 3.000", "bader_charge_e": 1.8}, "neighbours_ang": "2 Ni at 2.505, 1 Ni at 2.527, 1 Ni at 2.545, 3 Ni at 2.554, 1 Al at 2.560, 2 Al at 2.810, 2 Al at 2.901, 1 Al at 2.911, 1 Ni at 2.950", "move_off_the_site_ang": 0.1, "bader_charge_e": 0.55, "moment_muB": 3.06, "segregation_on_the_coarser_mesh_eV": -0.135}}, {"height_ang": -2.92, "segregation_energy_eV": {"r2SCAN": -0.088}, "r2SCAN": {"without_the_guest": {"neighbours_ang": "1 Ni at 2.468, 4 Ni at 2.478, 2 Ni at 2.495, 1 Ni at 2.602, 1 Al at 2.740, 2 Al at 2.797, 1 Al at 2.849, 2 Al at 2.888", "bader_charge_e": 1.93}, "neighbours_ang": "1 Ni at 2.509, 4 Ni at 2.523, 2 Ni at 2.530, 1 Ni at 2.642, 1 Al at 2.676, 2 Al at 2.752, 1 Al at 2.828, 2 Al at 2.876", "move_off_the_site_ang": 0.02, "bader_charge_e": 0.65, "moment_muB": 3.01, "segregation_on_the_coarser_mesh_eV": -0.084}}, {"height_ang": -11.12, "segregation_energy_eV": {"r2SCAN": 0.005}, "r2SCAN": {"without_the_guest": {"neighbours_ang": "8 Ni at 2.481, 6 Al at 2.863", "bader_charge_e": 1.94}, "neighbours_ang": "5 Ni at 2.519, 3 Ni at 2.524, 6 Al at 2.837", "move_off_the_site_ang": 0.0, "bader_charge_e": 0.68, "moment_muB": 3.04, "segregation_on_the_coarser_mesh_eV": -0.002}}, {"height_ang": -12.29, "role": "the reference", "stands_at_eV": 0.0, "r2SCAN": {"without_the_guest": {"neighbours_ang": "8 Ni at 2.481, 6 Al at 2.863", "bader_charge_e": 1.94}, "neighbours_ang": "8 Ni at 2.522, 4 Al at 2.835, 2 Al at 2.839", "move_off_the_site_ang": 0.0, "bader_charge_e": 0.68, "moment_muB": 3.04}}], "relaxation_volume_at_the_reference_from_the_cell's_pressure_r2SCAN_ang3": 1.4, "clean_fault_r2SCAN": {"energy_mJ_per_m2": 826, "expansion_along_the_normal_ang": 0.14, "volume_for_each_site_ang3": 11.81}, "perfect_crystal_r2SCAN": {"space_group": "Pm-3m (221)", "unstrained_cell_to_which_the_indices_refer": {"a_ang": 2.864, "b_ang": 2.864, "c_ang": 2.864, "alpha": 90.0, "beta": 90.0, "gamma": 90.0}, "bulk_modulus_at_fixed_shape_and_sites_GPa": 176}, "structures_r2SCAN": {"about": "The atoms are those nearest the guest, in Å from it, with z along the fault's normal.", "cell_ang": [[8.1, 0.0, 0.0], [0.0, 9.921, 0.0], [-2.025, -2.5, 24.695]], "at_a_height_of_-0.64_ang": ["Cr 0.000 0.000 0.000", "Ni 2.039 -0.704 -1.261", "Ni -2.041 -0.705 -1.260", "Ni 0.000 2.512 0.036", "Ni -0.001 0.917 -2.389", "Al -0.002 -0.831 2.433", "Ni -0.001 -2.570 0.062", "Al 2.021 1.049 1.317", "Al -2.023 1.048 1.318", "Ni 2.058 -1.433 1.205", "Ni -2.061 -1.434 1.205", "Al -0.001 -1.564 -2.319", "Al 1.999 1.791 -1.215", "Al -2.000 1.791 -1.214", "Ni -0.001 1.686 2.482", "Al 2.019 -3.150 -1.222", "Al -2.021 -3.150 -1.222", "Al 4.049 -0.091 -0.078", "Al 2.029 0.099 -3.546", "Al -2.031 0.099 -3.546", "Ni 2.021 0.090 3.588", "Ni -2.024 0.090 3.589", "Ni -0.001 -3.283 2.497", "Al -0.001 3.382 -2.371", "Ni 2.049 3.551 1.216", "Ni -2.051 3.550 1.216"], "at_the_reference": ["Cr 0.000 0.000 0.000", "Ni 0.000 2.521 0.001", "Ni 0.000 -2.521 -0.001", "Ni -2.055 0.843 1.194", "Ni -2.055 -0.843 -1.194", "Ni 2.055 0.843 1.194", "Ni 2.055 -0.843 -1.194", "Ni -0.001 0.841 -2.379", "Ni 0.001 -0.841 2.379", "Al -2.006 -1.634 1.158", "Al 2.006 1.634 -1.157", "Al -2.006 1.634 -1.158", "Al 2.006 -1.634 1.158", "Al 0.000 -1.638 -2.319", "Al 0.000 1.638 2.319", "Al 4.050 0.000 0.000", "Al 0.000 3.310 -2.343", "Al 0.000 -3.310 2.343", "Al -2.027 0.001 3.516", "Al -2.028 -0.001 -3.516", "Al -2.029 3.315 1.172", "Al -2.029 -3.315 -1.172", "Al 2.028 0.001 3.516", "Al 2.027 -0.001 -3.516", "Al 2.029 3.315 1.172", "Al 2.029 -3.315 -1.172"]}, "notes_on_the_results": {"doubts": ["r²SCAN gave the host's atoms moments of up to 0.24 μB, though it isn't a magnet. It tends to overstate metals' magnetism."]}, "run_times": ["r²SCAN relaxation of the perfect crystal, in the DFT code (2 atoms): 16 s on 8 vCPUs (AMD EPYC).", "a search of a boundary's structures on the learned potential PET-MAD (42 atoms): 54 s on 16 vCPUs (AMD EPYC).", "r²SCAN relaxation of a fault, with single points of it and of the perfect crystal, in the DFT code (42 atoms): 952 s on 16 vCPUs (AMD EPYC).", "a search of a guest's sites and forms on the learned potential PET-MAD (168 atoms): 67 s on 16 vCPUs (AMD EPYC).", "r²SCAN runs of the wide cell without a guest, in the DFT code, 2 runs (168 atoms): 525 to 805 s each on 16 vCPUs (Intel Xeon 6975P-C).", "r²SCAN relaxation and single point of a guest at one site, in the DFT code (168 atoms): 1,617 s on 32 vCPUs (AMD EPYC).", "r²SCAN relaxation and single point of a guest at one site, in the DFT code, 4 runs (168 atoms): 70 to 84 s each on one H100.", "PBEsol search for the perfect crystal's volume, in the DFT code (2 atoms): 5 s on 8 vCPUs (AMD EPYC).", "PBEsol single points on r²SCAN's structures, in the DFT code, 3 runs (168 atoms): 30 to 41 s each on one H100.", "RPBE search for the perfect crystal's volume, in the DFT code (2 atoms): 7 s on 8 vCPUs (AMD EPYC).", "RPBE single points on r²SCAN's structures, in the DFT code, 3 runs (168 atoms): 33 to 45 s each on one H100."]}